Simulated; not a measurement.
{"formula": "RaThP2", "space_group": "R-3m", "property": "effective masses", "method": {"name": "r²SCAN+rVV10 without spin–orbit coupling or phonons, as the bare bands' conductivity masses, averaged over each edge's carriers at 300 K", "program": "The DFT code and BoltzTraP2 26.3.1", "known_error": "We have no test on the bands of thorium, whose masses depend strongly on the functional."}, "notes": ["A carrier's mass is the harmonic mean over directions.", "The distance to the next band is the least at one k-point, among the states within 0.1 eV of the edge.", "Spin–orbit coupling splits a degenerate valence top, and can make the holes' density-of-states mass lighter.", "In reality an actinide's 5f bands are much changed by spin–orbit coupling and by correlation, which are left out, so the figures for any edge that is made of them are only a rough guide.", "Coordinates of k are in the reciprocal axes of the conventional cell.", "The remaining notes are on the crystal's structure and ground state.", "Nearly all the compounds of Ra from which the hull is built are copies of like elements' compounds, so a missing competing phase is likelier than usual."], "caution": "Some of these results are doubtful; see the notes after them.", "values": {"electron_mass_mₑ": 0.3, "electron_masses_by_direction_mₑ": {"in the ab plane": 0.32, "along c": 0.27}, "electron_density_of_states_mass_mₑ": 0.81, "effective_density_of_conduction_states_at_300_K_per_cm3": 1.8e+19, "conduction_bottom_at": "zone-boundary point k = (0, 0.5, 1)", "distance_to_the_next_conduction_band_eV": 2.14, "hole_mass_mₑ": 0.66, "hole_masses_by_direction_mₑ": {"in the ab plane": 0.61, "along c": 0.78}, "hole_density_of_states_mass_mₑ": 2.0, "effective_density_of_valence_states_at_300_K_per_cm3": 6.9e+19, "valence_top_at": "Γ", "distance_to_the_next_valence_band_eV": 0.0}, "structure": {"cell": {"a": 4.353, "c": 22.623}, "sites": [["Ra", "3a", 0, 0, 0], ["Th", "3b", 0, 0, 0.5], ["P", "6c", 0, 0, 0.2345]], "relaxed_in": "r²SCAN+rVV10", "starting_structure": "a guess, made by putting other elements into another crystal's structure, with its cell estimated from like compounds, by learned potentials and a fit to DFT's volumes"}, "ground_state": {"method": "r²SCAN+rVV10", "program": "dft", "energy_above_hull_meV_per_atom": 0, "magnetic_order": "none"}, "notes_on_the_results": {"notes": ["Two bands meet at the valence top, to within 5 meV.", "With spin–orbit coupling the valence top is at the zone-boundary point k = (0, 0.5, 1), so the holes' masses may differ from these.", "The remaining notes are on the crystal's structure and ground state.", "At its size, the gap in r²SCAN+rVV10 is typically 20 to 40% too narrow, by our tests, and can be under half the real one."]}, "run_times": {"this_property": ["r²SCAN+rVV10 single point with band energies, 4 runs (4 atoms, 196 k-points): from 13 s (bands at 58 k-points) to 24 s (bands at 218 k-points) on 4 vCPUs (Intel Xeon), summing to 80 s.", "r²SCAN+rVV10 single point with band energies, 2 runs (4 atoms, 196 k-points, bands at 320 k-points): 9 to 13 s each on 16 vCPUs (Intel Xeon).", "BoltzTraP2, band interpolation and Boltzmann transport (4 atoms, 4 bands, 787 irreducible k-points): 70 s on 4 vCPUs (Intel Xeon).", "Together these used 16 vCPU-minutes."]}}